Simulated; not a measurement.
{"series": "Selective deposition: HfCp₂Me₂ [bis(cyclopentadienyl)dimethylhafnium] on a layer of each inhibitor on amorphous Si₃N₄ with 4.3 NH₂ and 4.3 NH per nm²", "what_changes": "the inhibitor", "about": "These values are gathered from the members' own records, and the series may have further members that aren't given here. A pair of members is compared in the methods that have both. The methods disagree on it if two put it in opposite orders, each by more than any stated margin, and it's otherwise too close to tell if one is within that margin. Signs are counted likewise. A percentage is null where the mean size is within the margin. Agreement between methods doesn't show that they're right.", "quantities": [{"quantity": "the whole precursor's adsorption energy on the full layer, in eV", "methods_and_checks": ["Plane-wave PAW DFT on slabs in the DFT code. Learned potentials proposed the structures, r²SCAN+rVV10 converged them, and any other method is a single point on those. Energies have no zero-point terms. Each member has the fastest of its searched reactions, by transition-state theory at 250 °C and 10 Pa, so the sort can change along the series. A product can fall back until its by-product leaves, or until a further step uses it up, which is assumed to take a second. An H atom that splits off an arriving molecule on a metal is assumed not to return. The layer is one packing in a small periodic cell, on an ideal slab, and a missing molecule repeats in every cell. A real layer has a range of gaps, and boundaries and dirt, and can spread aside to make room. A co-reactant can also change it, as by hydrolysing a silane's remaining ligands. So these numbers don't say whether a real film grows. No barrier in a layer has been checked against a measurement. Forty cases on layers were searched again, from another seed and with twice the effort. In r²SCAN+rVV10, 76 bound states moved by 0.06 eV on average (5% of the binding), and three were lower by 0.2 to 0.9 eV. 126 reactions' tops moved by 0.15 eV (13% of their mean distance from the gas's level): 12 were lower by 0.2 to 1.3 eV, and 14 higher by 0.2 to 1.0. So the fastest rate at 250 °C moved over a hundredfold on 17 of 75 faces. Both searches share their potentials and their rules for sites, and can miss the same path. These are calculated steps on ideal slabs, and no forecast of whether or where a film grows, even where the methods agree. A rule that we built on such steps called 22 of 50 published cases of selective deposition rightly (44%), where always saying “no selectivity” gets 25."], "members": [{"member": "AcOH [acetic acid]", "r²SCAN+rVV10": -0.86, "rev-vdW-DF2": -0.75, "optB88-vdW": -1.08, "HSE06-D3(BJ)": -0.9, "ωB97M-V": -1.0}, {"member": "butanal", "r²SCAN+rVV10": -0.89, "rev-vdW-DF2": -0.77, "optB88-vdW": -1.1, "HSE06-D3(BJ)": -0.99, "ωB97M-V": -1.01}]}, {"quantity": "the energy of the fastest reaction's top on the full layer, from the reactants, in eV", "methods_and_checks": ["Plane-wave PAW DFT on slabs in the DFT code. Learned potentials proposed the structures, r²SCAN+rVV10 converged them, and any other method is a single point on those. Energies have no zero-point terms. Each member has the fastest of its searched reactions, by transition-state theory at 250 °C and 10 Pa, so the sort can change along the series. A product can fall back until its by-product leaves, or until a further step uses it up, which is assumed to take a second. An H atom that splits off an arriving molecule on a metal is assumed not to return. The layer is one packing in a small periodic cell, on an ideal slab, and a missing molecule repeats in every cell. A real layer has a range of gaps, and boundaries and dirt, and can spread aside to make room. A co-reactant can also change it, as by hydrolysing a silane's remaining ligands. So these numbers don't say whether a real film grows. No barrier in a layer has been checked against a measurement. Forty cases on layers were searched again, from another seed and with twice the effort. In r²SCAN+rVV10, 76 bound states moved by 0.06 eV on average (5% of the binding), and three were lower by 0.2 to 0.9 eV. 126 reactions' tops moved by 0.15 eV (13% of their mean distance from the gas's level): 12 were lower by 0.2 to 1.3 eV, and 14 higher by 0.2 to 1.0. So the fastest rate at 250 °C moved over a hundredfold on 17 of 75 faces. Both searches share their potentials and their rules for sites, and can miss the same path. These are calculated steps on ideal slabs, and no forecast of whether or where a film grows, even where the methods agree. A rule that we built on such steps called 22 of 50 published cases of selective deposition rightly (44%), where always saying “no selectivity” gets 25."], "members": [{"member": "AcOH [acetic acid]", "note": "N–H* + HfCp₂Me₂ → N–Hf(C₅H₅)₂Me* + CH₄. Its top is a constrained structure, and no saddle.", "r²SCAN+rVV10": 1.01, "rev-vdW-DF2": 1.22, "optB88-vdW": 0.86, "HSE06-D3(BJ)": 1.1, "ωB97M-V": 0.84}, {"member": "butanal", "note": "N–H* + HfCp₂Me₂ → N–Hf(C₅H₅)₂Me* + CH₄.", "r²SCAN+rVV10": 0.05, "rev-vdW-DF2": 0.14, "optB88-vdW": -0.16, "HSE06-D3(BJ)": -0.08, "ωB97M-V": 0.04}]}, {"quantity": "the whole precursor's adsorption energy on the layer with one molecule missing, in eV", "methods_and_checks": ["Plane-wave PAW DFT on slabs in the DFT code. Learned potentials proposed the structures, r²SCAN+rVV10 converged them, and any other method is a single point on those. Energies have no zero-point terms. Each member has the fastest of its searched reactions, by transition-state theory at 250 °C and 10 Pa, so the sort can change along the series. A product can fall back until its by-product leaves, or until a further step uses it up, which is assumed to take a second. An H atom that splits off an arriving molecule on a metal is assumed not to return. The layer is one packing in a small periodic cell, on an ideal slab, and a missing molecule repeats in every cell. A real layer has a range of gaps, and boundaries and dirt, and can spread aside to make room. A co-reactant can also change it, as by hydrolysing a silane's remaining ligands. So these numbers don't say whether a real film grows. No barrier in a layer has been checked against a measurement. Forty cases on layers were searched again, from another seed and with twice the effort. In r²SCAN+rVV10, 76 bound states moved by 0.06 eV on average (5% of the binding), and three were lower by 0.2 to 0.9 eV. 126 reactions' tops moved by 0.15 eV (13% of their mean distance from the gas's level): 12 were lower by 0.2 to 1.3 eV, and 14 higher by 0.2 to 1.0. So the fastest rate at 250 °C moved over a hundredfold on 17 of 75 faces. Both searches share their potentials and their rules for sites, and can miss the same path. These are calculated steps on ideal slabs, and no forecast of whether or where a film grows, even where the methods agree. A rule that we built on such steps called 22 of 50 published cases of selective deposition rightly (44%), where always saying “no selectivity” gets 25."], "members": [{"member": "AcOH [acetic acid]", "r²SCAN+rVV10": -0.94, "rev-vdW-DF2": -0.8, "optB88-vdW": -1.13, "HSE06-D3(BJ)": -0.94, "ωB97M-V": -1.06}]}, {"quantity": "the energy of the fastest reaction's top on the layer with one molecule missing, from the reactants, in eV", "methods_and_checks": ["Plane-wave PAW DFT on slabs in the DFT code. Learned potentials proposed the structures, r²SCAN+rVV10 converged them, and any other method is a single point on those. Energies have no zero-point terms. Each member has the fastest of its searched reactions, by transition-state theory at 250 °C and 10 Pa, so the sort can change along the series. A product can fall back until its by-product leaves, or until a further step uses it up, which is assumed to take a second. An H atom that splits off an arriving molecule on a metal is assumed not to return. The layer is one packing in a small periodic cell, on an ideal slab, and a missing molecule repeats in every cell. A real layer has a range of gaps, and boundaries and dirt, and can spread aside to make room. A co-reactant can also change it, as by hydrolysing a silane's remaining ligands. So these numbers don't say whether a real film grows. No barrier in a layer has been checked against a measurement. Forty cases on layers were searched again, from another seed and with twice the effort. In r²SCAN+rVV10, 76 bound states moved by 0.06 eV on average (5% of the binding), and three were lower by 0.2 to 0.9 eV. 126 reactions' tops moved by 0.15 eV (13% of their mean distance from the gas's level): 12 were lower by 0.2 to 1.3 eV, and 14 higher by 0.2 to 1.0. So the fastest rate at 250 °C moved over a hundredfold on 17 of 75 faces. Both searches share their potentials and their rules for sites, and can miss the same path. These are calculated steps on ideal slabs, and no forecast of whether or where a film grows, even where the methods agree. A rule that we built on such steps called 22 of 50 published cases of selective deposition rightly (44%), where always saying “no selectivity” gets 25."], "members": [{"member": "AcOH [acetic acid]", "note": "N–H* + HfCp₂Me₂ → N–Hf(C₅H₅)₂Me* + CH₄.", "r²SCAN+rVV10": 0.66, "rev-vdW-DF2": 0.85, "optB88-vdW": 0.51, "HSE06-D3(BJ)": 0.71, "ωB97M-V": 0.57}]}]}